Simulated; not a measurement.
{"series": "Selective deposition: HfCpCl₃ [trichloro(cyclopentadienyl)hafnium] on a layer of BuSH [butanethiol] on each surface", "what_changes": "the surface", "about": "These values are gathered from the members' own records, and the series may have further members that aren't given here. A pair of members is compared in the methods that have both. The methods disagree on it if two put it in opposite orders, each by more than any stated margin, and it's otherwise too close to tell if one is within that margin. Signs are counted likewise. A percentage is null where the mean size is within the margin. Agreement between methods doesn't show that they're right.", "quantities": [{"quantity": "the whole precursor's adsorption energy on the full layer, in eV", "methods_and_checks": ["Plane-wave PAW DFT on slabs in the DFT code. Learned potentials proposed the structures, r²SCAN+rVV10 converged them, and any other method is a single point on those. Energies have no zero-point terms. Each member has the fastest of its searched reactions, by transition-state theory at 250 °C and 10 Pa, so the sort can change along the series. A product can fall back until its by-product leaves, or until a further step uses it up, which is assumed to take a second. An H atom that splits off an arriving molecule on a metal is assumed not to return. The layer is one packing in a small periodic cell, on an ideal slab, and a missing molecule repeats in every cell. A real layer has a range of gaps, and boundaries and dirt, and can spread aside to make room. A co-reactant can also change it, as by hydrolysing a silane's remaining ligands. So these numbers don't say whether a real film grows. No barrier in a layer has been checked against a measurement. Forty cases on layers were searched again, from another seed and with twice the effort. In r²SCAN+rVV10, 76 bound states moved by 0.06 eV on average (5% of the binding), and three were lower by 0.2 to 0.9 eV. 126 reactions' tops moved by 0.15 eV (13% of their mean distance from the gas's level): 12 were lower by 0.2 to 1.3 eV, and 14 higher by 0.2 to 1.0. So the fastest rate at 250 °C moved over a hundredfold on 17 of 75 faces. Both searches share their potentials and their rules for sites, and can miss the same path. These are calculated steps on ideal slabs, and no forecast of whether or where a film grows, even where the methods agree. A rule that we built on such steps called 22 of 50 published cases of selective deposition rightly (44%), where always saying “no selectivity” gets 25."], "members": [{"member": "amorphous HfO₂ with 6.7 OH per nm²", "r²SCAN+rVV10": -1.32, "rev-vdW-DF2": -1.14, "optB88-vdW": -1.45, "HSE06-D3(BJ)": -1.5, "ωB97M-V": -1.57}]}, {"quantity": "the energy of the fastest reaction's top on the full layer, from the reactants, in eV"}, {"quantity": "the whole precursor's adsorption energy on the layer with one molecule missing, in eV", "methods_and_checks": ["Plane-wave PAW DFT on slabs in the DFT code. Learned potentials proposed the structures, r²SCAN+rVV10 converged them, and any other method is a single point on those. Energies have no zero-point terms. Each member has the fastest of its searched reactions, by transition-state theory at 250 °C and 10 Pa, so the sort can change along the series. A product can fall back until its by-product leaves, or until a further step uses it up, which is assumed to take a second. An H atom that splits off an arriving molecule on a metal is assumed not to return. The layer is one packing in a small periodic cell, on an ideal slab, and a missing molecule repeats in every cell. A real layer has a range of gaps, and boundaries and dirt, and can spread aside to make room. A co-reactant can also change it, as by hydrolysing a silane's remaining ligands. So these numbers don't say whether a real film grows. No barrier in a layer has been checked against a measurement. Forty cases on layers were searched again, from another seed and with twice the effort. In r²SCAN+rVV10, 76 bound states moved by 0.06 eV on average (5% of the binding), and three were lower by 0.2 to 0.9 eV. 126 reactions' tops moved by 0.15 eV (13% of their mean distance from the gas's level): 12 were lower by 0.2 to 1.3 eV, and 14 higher by 0.2 to 1.0. So the fastest rate at 250 °C moved over a hundredfold on 17 of 75 faces. Both searches share their potentials and their rules for sites, and can miss the same path. These are calculated steps on ideal slabs, and no forecast of whether or where a film grows, even where the methods agree. A rule that we built on such steps called 22 of 50 published cases of selective deposition rightly (44%), where always saying “no selectivity” gets 25."], "members": [{"member": "amorphous HfO₂ with 6.7 OH per nm²", "r²SCAN+rVV10": -1.49, "rev-vdW-DF2": -1.29, "optB88-vdW": -1.55, "HSE06-D3(BJ)": -1.67, "ωB97M-V": -1.65}]}, {"quantity": "the energy of the fastest reaction's top on the layer with one molecule missing, from the reactants, in eV"}]}